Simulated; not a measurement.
{"material": "P6₃/mmc AuSn(10-11) on Fm-3m MnO(100)", "family": "metals on semiconductors and insulators", "design": {"substrate": "MnO", "film": "AuSn", "fit": 1}, "method": "One abrupt interface between two stoichiometric slabs in vacuum, at 0 K, with the film strained to the substrate. Indices are on the axes of each space group's standard setting. Each crystal was relaxed beforehand in r²SCAN+rVV10 in VASP. The learned potential PET-MAD ranked its faces and endings, and with D3 chose the arrangement, and but for magnetic metals and some other magnets set the film's thinning and inner displacements and each slab's far face, which DFT holds as they are. r²SCAN+rVV10 in our DFT code (PAW, 480 eV, dipole correction) relaxed up to 6 Å on each side of the interface, and the same atoms of each slab alone, for up to three pairs of endings. The values are those of the pair with the highest work of separation less the cost of its two cuts, which is the potential's less what the bare slabs gain in DFT. That pair's bare film is then compared, by its shape, with a table, made once beforehand, of the substrates that this library's calculations relaxed for the same cut of its face. Here the most like of them lies clearly above the lowest in a cell that tiles this one, of those with no more paired anions. So the film is also started from that lowest slab, strained to fit, and relaxed and run in the same way as the search's. It ends 0.17 J/m² lower, so the work of separation, the film's bare levels and the dipole are that film's. Band edges are those of the unstrained bulk crystals in HSE06, plus any spin–orbit shift, lined up by the atoms' potentials in each slab's middle, and followed to the interface along any field there.", "check_against_measurements": {"summary": "The barriers were compared with published measurements on 249 pairs, whatever face was measured and with a pair's two barriers related by its measured gap, and were 0.45 eV off for electrons and 0.53 for holes (root mean square), with the largest misses on wide gaps. Their differences between two substrates under one metal beat predicting none, though for electrons only narrowly without the gaps of over 5 eV, but those between two metals on one substrate didn't: they were 0.44 eV off against 0.38, though 70% of those measured at 0.2 eV or more had the right sign. The works were compared with those of 62 pairs, mostly from liquid drops on ceramics or glass and then raised by 28% (the median by which the solid metals' calculated surface energies exceed their liquids' measured surface tensions), and were 0.76 J/m² too high on average, most of all on nitrides, SiC and diamond, and their differences were worse than predicting none (1.04 against 0.54 J/m²). The dipole is unchecked. Where two metals' barriers were calculated to differ by 0.65 eV or more, the measured difference was typically a third of that, so a ranking of metals is the calculation's, and may not hold in real contacts. The 25 electron barriers that were calculated at 0.6 eV or less, with 1.5 eV or more for holes, were 0.5 eV too low on average. About a fifth of the library was added after this comparison: most of its magnets, ordered alloys and semimetals, every crystal of over 24 atoms, and those with Pr, Nd or a noble gas. Eleven electron barriers with those metals, seven of them Cr's, were then 0.77 eV off, or 0.43 without Cr on BN, which was 2.2 eV too low. Three more were stopped unfinished.", "properties": {"electron barrier": {"bar": "missed, with an error in a change of substrate of 0.63 eV, against a bar of 0.40 and 1.31 for predicting no change", "least_change_taken_as_resolved": "0.65 eV"}, "hole barrier": {"bar": "missed, with an error in a change of substrate of 0.80 eV, against a bar of 0.40 and 1.71 for predicting no change", "least_change_taken_as_resolved": "0.8 eV"}}, "failed": {"a barrier's change between two metals on one substrate": "an error of 0.44 eV, against a bar of 0.40 and 0.38 for predicting no change", "work of separation": "an error in a change of 1.04 J/m², against a bar of 0.45 and 0.54 for predicting no change"}}, "known_limit": "Against measurements of liquid metals on crystals with a gap, this method's works of separation did worse than predicting no change. They are those of ideal, clean faces, and can be many times the measured ones, above all on diamond, SiC and nitrides. Our DFT code often warns that a k-mesh, which is shifted off Γ, lacks the crystal's symmetry. For 107 bulk crystals with that warning, the HSE06 gaps were within 0.1 eV of VASP's. Its effect on the slabs is untested.", "warnings": ["HSE06 can miss a magnet's gap by over 1 eV. It makes those of iron(III)'s and chromium(III)'s oxides too wide, and those of manganese(II)'s compounds too narrow.", "Nothing tests how far the two crystals would react in time, or whether this interface could be grown. Other faces, endings or oxygen contents can give very different values."], "caution": "Some of these results are doubtful; see the notes after them.", "substrate": {"formula": "MnO", "space_group": "Fm-3m", "lattice_lengths_A": [4.399, 4.399, 4.399], "face": "(100)", "cells_in_the_ending": 1, "outer_planes_before_relaxing": "Mn₂O₂, Mn₂O₂ at 2.2 Å", "on_the_relaxed_bare_face": "each element's outermost atom lies at a depth of 0.0 Å for O and 0.0 Å for Mn", "space_group_note": "The group is that without the spins. The cell was relaxed in a magnetic order of lower symmetry.", "hse06_gap_eV": 3.01, "r2scan_rvv10_gap_without_spin_orbit_coupling_eV": 1.68, "spin_orbit_coupling_included": false, "bare_ionisation_energy_eV": 5.03, "bare_electron_affinity_eV": 2.02}, "film": {"formula": "AuSn", "space_group": "P6_3/mmc", "lattice_lengths_A": [4.334, 4.334, 5.586], "face": "(10-11)", "cells_in_the_ending": 1, "outer_planes_before_relaxing": "Au, AuSn at 1.4 Å, Sn at 1.8 Å", "on_the_relaxed_bare_face": "each element's outermost atom lies at a depth of 0.0 Å for Sn and 1.3 Å for Au", "note": "The lattice lengths are the unstrained crystal's, and the bare levels the strained film's.", "bare_work_function_eV": 4.38}, "fit": "2 cells of AuSn(10-11) on 3 of MnO(100), with [2-1-1-3] along [01-3], in 58.0 Å² and 140 atoms; the film is strained by +1.7% and −2.2% in the plane and +0.5% along its normal", "values": {"electron_barrier_eV": 1.56, "hole_barrier_eV": 1.45, "work_of_separation_J_per_m2": 0.87, "shortest_distance_across_A": 2.46, "interface_dipole_eV": 0.8}, "standard_errors": {}, "definitions": {"electron_barrier_eV": "The substrate's conduction edge less the Fermi level.", "hole_barrier_eV": "The Fermi level less the substrate's valence edge.", "work_of_separation_J_per_m2": "The energy to part the interface into two relaxed slabs, with the film still strained.", "shortest_distance_across_A": "The shortest distance between an atom of the substrate and one of the film.", "interface_dipole_eV": "How far joining raises the film's levels against the substrate's, from where a common vacuum level puts them."}, "search": ["the learned potential PET-MAD, with D3's dispersion, relaxed 32 placings of 2 pairs of endings, and has a work of separation of 0.83 J/m² for this one, against its own bare slabs", "MnO ends, before relaxing and in one cell of its face, in Mn₂O₂, Mn₂O₂ at 2.2 Å", "AuSn ends, before relaxing and in one cell of its face, in Au, AuSn at 1.4 Å, Sn at 1.8 Å", "the potential has no spin, and was given Mg in place of Mn", "in the search, magnetic MnO kept its bulk's structure throughout"], "other_endings": ["with AuSn ending in AuSn, Sn at 0.5 Å, Au at 1.8 Å, the search's own cells rank 0.21 J/m² behind in the same DFT, and that pair was taken no further"], "bonding": "shortest distance across 2.46 Å (Au–O, the film's atom first); contacts within 1.17 times their covalent radii and 0.7 Å of both atoms' shortest: Au–Mn 13.8 per nm² at 2.82–3.19 Å, Sn–Mn 3.4 per nm² at 3.22 Å", "magnetism": ["bulk MnO is antiferromagnetic, with 4.4 µB on Mn, which came lowest from 3 collinear starts in VASP's r²SCAN before it was relaxed, by 50 meV for each magnetic atom; longer and non-collinear orders weren't tried, and the real crystal's may differ", "in our DFT code's spheres, which differ from VASP's, its magnetic atoms nearest the interface have 4.1 µB on Mn, against 4.1 µB on Mn at the bare face; inside the slab they have 4.2 µB on Mn", "MnO's cells are counted as magnetic ones, and its slab's moments needn't cancel", "with spins started as in the bulk, the joined cell has 0.0 µB, and its parts 0.0"], "moments_of_the_structures_atoms_bohr_magnetons": [4.16, 0.04, -4.16, -0.04, 4.16, -0.01, -4.16, 0.01, 4.16, 0.0, -4.16, -0.0, 4.16, -0.0, -4.16, 0.0, 4.16, -0.0, -4.16, 0.0, 4.16, -0.0, -4.16, 0.0, 4.14, -0.0, -4.15, 0.01, 4.05, 0.01, -4.08, 0.0, 4.11, -0.04, -4.13, 0.02, 4.16, 0.04, -4.16, -0.04, 4.16, -0.01, -4.16, 0.01, 4.16, 0.0, -4.16, -0.0, 4.16, -0.0, -4.16, 0.0, 4.16, 0.0, -4.16, 0.0, 4.16, -0.0, -4.16, 0.0, 4.14, -0.01, -4.14, 0.01, 4.08, -0.0, -3.87, -0.01, 4.1, 0.02, -4.11, 0.04, 4.16, 0.04, -4.16, -0.04, 4.16, -0.01, -4.16, 0.01, 4.16, 0.0, -4.16, -0.0, 4.16, -0.0, -4.16, 0.0, 4.16, -0.0, -4.16, -0.0, 4.16, -0.0, -4.16, 0.0, 4.15, -0.01, -4.14, 0.0, 3.87, 0.01, -4.05, -0.01, 4.13, -0.02, -4.1, -0.02, 0.0, -0.0, 0.0, 0.0, 0.0, 0.0, -0.0, -0.0, 0.0, 0.0, 0.0, 0.0, 0.0, -0.01, -0.01, 0.01, -0.0, 0.0, -0.0, -0.0, -0.0, -0.0, 0.0, 0.0, -0.0, -0.0, -0.0, -0.0, -0.0, 0.01, 0.01, -0.01], "structure": {"cell_A": [[3.141, 6.158, 0.0], [-6.282, 6.158, 0.0], [0.0, 0.0, 44.8]], "symbols": "Mn O Mn O Mn O Mn O Mn O Mn O Mn O Mn O Mn O Mn O Mn O Mn O Mn O Mn O Mn O Mn O Mn O Mn O Mn O Mn O Mn O Mn O Mn O Mn O Mn O Mn O Mn O Mn O Mn O Mn O Mn O Mn O Mn O Mn O Mn O Mn O Mn O Mn O Mn O Mn O Mn O Mn O Mn O Mn O Mn O Mn O Mn O Mn O Mn O Mn O Mn O Mn O Mn O Mn O Sn Au Sn Au Sn Au Sn Au Sn Au Sn Au Sn Au Sn Au Sn Au Sn Au Sn Au Sn Au Sn Au Sn Au Sn Au Sn Au", "substrate_atoms": 108, "positions_from_the_learned_potential_A": [[-3.14, 11.81, 7.05], [-1.57, 7.2, 7.05], [-3.14, 8.73, 7.05], [-1.57, 10.27, 7.05], [-1.57, 7.26, 9.25], [-3.14, 8.8, 9.25], [-1.57, 10.34, 9.25], [-3.14, 11.88, 9.25], [-3.14, 8.86, 11.44], [-1.57, 10.4, 11.44], [-3.14, 11.94, 11.44], [-1.57, 7.32, 11.44], [-1.57, 10.46, 13.64], [-3.14, 12.0, 13.64], [-1.57, 7.38, 13.64], [-3.14, 8.92, 13.64], [-3.14, 12.06, 15.84], [-1.57, 7.45, 15.84], [-3.14, 8.99, 15.84], [-1.57, 10.53, 15.84], [-1.57, 7.51, 18.04], [-3.14, 9.05, 18.04], [-1.57, 10.59, 18.04], [-3.14, 12.13, 18.04], [-3.14, 9.11, 20.24], [-1.57, 10.65, 20.24], [-3.14, 12.19, 20.24], [-1.57, 7.57, 20.24], [-1.57, 10.71, 22.44], [-3.14, 12.25, 22.44], [-1.57, 7.63, 22.44], [-3.14, 9.17, 22.44], [-3.14, 6.16, 24.63], [-1.57, 7.7, 24.63], [-3.14, 9.24, 24.63], [-4.71, 4.62, 24.63], [0.0, 5.66, 7.05], [-4.71, 7.2, 7.05], [0.0, 2.58, 7.05], [1.57, 4.12, 7.05], [-4.71, 7.26, 9.25], [0.0, 2.64, 9.25], [1.57, 4.18, 9.25], [0.0, 5.72, 9.25], [0.0, 2.7, 11.44], [1.57, 4.24, 11.44], [0.0, 5.78, 11.44], [-4.71, 7.32, 11.44], [1.57, 4.3, 13.64], [0.0, 5.84, 13.64], [-4.71, 7.38, 13.64], [0.0, 2.76, 13.64], [0.0, 5.91, 15.84], [-4.71, 7.45, 15.84], [0.0, 2.83, 15.84], [1.57, 4.37, 15.84], [-4.71, 7.51, 18.04], [0.0, 2.89, 18.04], [1.57, 4.43, 18.04], [0.0, 5.97, 18.04], [0.0, 2.95, 20.24], [1.57, 4.49, 20.24], [0.0, 6.03, 20.24], [-4.71, 7.57, 20.24], [1.57, 4.56, 22.44], [0.0, 6.1, 22.44], [-4.71, 7.63, 22.44], [0.0, 3.02, 22.44], [0.0, 0.0, 24.63], [-4.71, 7.7, 24.63], [0.0, 3.08, 24.63], [1.57, 4.62, 24.63], [-3.14, 5.66, 7.05], [1.57, 7.2, 7.05], [0.0, 8.73, 7.05], [-1.57, 4.12, 7.05], [1.57, 7.26, 9.25], [0.0, 8.8, 9.25], [-1.57, 4.18, 9.25], [-3.14, 5.72, 9.25], [0.0, 8.86, 11.44], [-1.57, 4.24, 11.44], [-3.14, 5.78, 11.44], [1.57, 7.32, 11.44], [-1.57, 4.3, 13.64], [-3.14, 5.84, 13.64], [1.57, 7.38, 13.64], [0.0, 8.92, 13.64], [-3.14, 5.91, 15.84], [1.57, 7.45, 15.84], [0.0, 8.99, 15.84], [-1.57, 4.37, 15.84], [1.57, 7.51, 18.04], [0.0, 9.05, 18.04], [-1.57, 4.43, 18.04], [-3.14, 5.97, 18.04], [0.0, 9.11, 20.24], [-1.57, 4.49, 20.24], [-3.14, 6.03, 20.24], [1.57, 7.57, 20.24], [-1.57, 4.56, 22.44], [-3.14, 6.1, 22.44], [1.57, 7.63, 22.44], [0.0, 9.17, 22.44], [0.0, 6.16, 24.63], [-1.57, 1.54, 24.63], [-3.14, 3.08, 24.63], [-1.57, 4.62, 24.63], [0.64, 4.03, 37.75], [-2.82, 10.04, 37.41], [-0.14, 0.39, 37.36], [-4.52, 8.13, 36.04], [-2.7, 9.77, 34.61], [0.14, 0.28, 34.44], [-3.31, 6.2, 34.28], [1.62, 4.78, 32.87], [-5.99, 6.51, 31.55], [-0.0, 3.17, 31.31], [-3.47, 9.04, 31.12], [-1.68, 10.74, 29.83], [0.17, 3.29, 28.5], [-3.27, 9.17, 28.13], [2.63, 5.75, 28.05], [-5.05, 7.41, 26.99], [-2.5, 7.1, 37.75], [0.32, 6.96, 37.41], [-3.28, 3.47, 37.36], [-1.38, 5.05, 36.04], [0.44, 6.7, 34.61], [-3.01, 3.36, 34.44], [-0.17, 3.12, 34.28], [-1.52, 7.86, 32.87], [-2.85, 3.43, 31.55], [-3.14, 6.25, 31.3], [-0.33, 5.96, 31.12], [1.46, 7.66, 29.83], [-2.97, 6.36, 28.49], [-0.13, 6.09, 28.13], [-0.51, 8.83, 28.05], [-1.9, 4.33, 27.0]], "relaxed_positions_A": [[-3.14, 11.81, 7.05], [-1.57, 7.2, 7.05], [-3.14, 8.73, 7.05], [-1.57, 10.27, 7.05], [-1.57, 7.26, 9.25], [-3.14, 8.8, 9.25], [-1.57, 10.34, 9.25], [-3.14, 11.88, 9.25], [-3.14, 8.86, 11.44], [-1.57, 10.4, 11.44], [-3.14, 11.94, 11.44], [-1.57, 7.32, 11.44], [-1.57, 10.46, 13.64], [-3.14, 12.0, 13.64], [-1.57, 7.38, 13.64], [-3.14, 8.92, 13.64], [-3.14, 12.06, 15.84], [-1.57, 7.45, 15.84], [-3.14, 8.99, 15.84], [-1.57, 10.53, 15.84], [-1.57, 7.51, 18.04], [-3.14, 9.05, 18.04], [-1.57, 10.59, 18.04], [-3.14, 12.13, 18.04], [-3.14, 9.12, 20.25], [-1.57, 10.65, 20.24], [-3.15, 12.18, 20.26], [-1.57, 7.57, 20.24], [-1.58, 10.71, 22.45], [-3.14, 12.25, 22.45], [-1.58, 7.64, 22.48], [-3.15, 9.17, 22.43], [-3.17, 6.14, 24.67], [-1.6, 7.66, 24.61], [-3.14, 9.26, 24.76], [-4.72, 4.6, 24.56], [0.0, 5.66, 7.05], [-4.71, 7.2, 7.05], [0.0, 2.58, 7.05], [1.57, 4.12, 7.05], [-4.71, 7.26, 9.25], [0.0, 2.64, 9.25], [1.57, 4.18, 9.25], [0.0, 5.72, 9.25], [0.0, 2.7, 11.44], [1.57, 4.24, 11.44], [0.0, 5.78, 11.44], [-4.71, 7.32, 11.44], [1.57, 4.3, 13.64], [0.0, 5.84, 13.64], [-4.71, 7.38, 13.64], [0.0, 2.76, 13.64], [0.0, 5.91, 15.84], [-4.71, 7.45, 15.84], [0.0, 2.83, 15.84], [1.57, 4.37, 15.84], [-4.71, 7.51, 18.04], [0.0, 2.89, 18.04], [1.57, 4.43, 18.04], [0.0, 5.97, 18.04], [0.0, 2.95, 20.25], [1.57, 4.49, 20.24], [0.0, 6.04, 20.25], [-4.72, 7.57, 20.27], [1.56, 4.56, 22.48], [-0.01, 6.09, 22.43], [-4.71, 7.65, 22.41], [-0.01, 3.01, 22.43], [-0.04, -0.04, 24.68], [-4.67, 7.7, 24.44], [-0.02, 3.06, 24.67], [1.54, 4.58, 24.61], [-3.14, 5.66, 7.05], [1.57, 7.2, 7.05], [0.0, 8.73, 7.05], [-1.57, 4.12, 7.05], [1.57, 7.26, 9.25], [0.0, 8.8, 9.25], [-1.57, 4.18, 9.25], [-3.14, 5.72, 9.25], [0.0, 8.86, 11.44], [-1.57, 4.24, 11.44], [-3.14, 5.78, 11.44], [1.57, 7.32, 11.44], [-1.57, 4.3, 13.64], [-3.14, 5.84, 13.64], [1.57, 7.38, 13.64], [0.0, 8.92, 13.64], [-3.14, 5.91, 15.84], [1.57, 7.45, 15.84], [0.0, 8.99, 15.84], [-1.57, 4.37, 15.84], [1.57, 7.51, 18.04], [0.0, 9.05, 18.04], [-1.57, 4.43, 18.04], [-3.14, 5.97, 18.04], [-0.01, 9.1, 20.26], [-1.58, 4.49, 20.27], [-3.14, 6.03, 20.25], [1.57, 7.57, 20.24], [-1.57, 4.57, 22.41], [-3.15, 6.09, 22.43], [1.56, 7.63, 22.45], [0.0, 9.17, 22.45], [0.0, 6.18, 24.76], [-1.58, 1.52, 24.56], [-3.19, 3.04, 24.68], [-1.53, 4.62, 24.44], [0.69, 4.03, 37.56], [-2.77, 10.05, 37.22], [-0.09, 0.39, 37.17], [-4.47, 8.13, 35.85], [-2.65, 9.78, 34.42], [0.19, 0.29, 34.25], [-3.26, 6.21, 34.09], [1.68, 4.79, 32.68], [-5.98, 6.54, 31.32], [0.03, 3.18, 31.11], [-3.42, 9.05, 30.96], [-1.66, 10.77, 29.62], [0.2, 3.33, 28.28], [-3.27, 9.19, 27.95], [2.59, 5.72, 27.83], [-5.06, 7.41, 26.85], [-2.45, 7.11, 37.56], [0.37, 6.97, 37.22], [-3.23, 3.47, 37.17], [-1.33, 5.05, 35.85], [0.5, 6.7, 34.42], [-2.95, 3.37, 34.25], [-0.12, 3.13, 34.09], [-1.47, 7.86, 32.68], [-2.84, 3.46, 31.32], [-3.12, 6.26, 31.11], [-0.28, 5.97, 30.96], [1.48, 7.7, 29.62], [-2.94, 6.41, 28.28], [-0.12, 6.11, 27.95], [-0.55, 8.8, 27.83], [-1.92, 4.33, 26.85]], "largest_force_eV_per_A": 0.078}, "notes_on_the_results": {"warnings": ["Alone, the slab of AuSn has rearranged, moving an atom of Sn by 2.7 Å. Its bare levels are that slab's, and the work is measured against it.", "The joined cell is the search's own, and wasn't started again from the lower bare film, so it may not be the lowest. A lower one would have a higher work, and could have another line-up and dipole.", "The comparison with measurements had each search's own bare slabs and joined cell, so it doesn't test a work that is found this way."]}, "run_times": ["structure search with the learned potential PET-MAD and D3 (140 atoms): 198 s on 16 vCPUs (AMD EPYC).", "r²SCAN+rVV10 potentials and edges of a bulk crystal in our DFT code (4 atoms): 5 s on 16 vCPUs (AMD EPYC).", "HSE06 band edges of a bulk crystal in our DFT code (4 atoms): 9 s on 16 vCPUs (AMD EPYC).", "r²SCAN+rVV10 relaxation of a slab in our DFT code, 6 runs (32 to 140 atoms): 51 to 3,696 s each on 16 vCPUs (AMD EPYC, Intel Xeon).", "r²SCAN+rVV10 single point of a slab in our DFT code, 3 runs (108 to 140 atoms): 101 to 755 s each on 60 vCPUs (AMD EPYC, Intel Xeon).", "r²SCAN+rVV10 single point of a slab in our DFT code, 2 runs (32 atoms): 40 s each on 16 vCPUs (AMD EPYC).", "r²SCAN+rVV10 relaxation of the film that starts from the table's slab in our DFT code (32 atoms): 159 s on 16 vCPUs (Intel Xeon).", "r²SCAN+rVV10 single point of the film that starts from the table's slab in our DFT code (32 atoms): 150 s on 16 vCPUs (Intel Xeon).", "HSE06 band edges of MnO, at listed points and over the zone, in our DFT code (4 atoms): 10 s on 16 vCPUs (Intel Xeon)."]}